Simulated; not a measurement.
{"property": "segregation of a dopant, solute or vacancy to a planar fault", "host": "Si", "host_structure": "diamond-cubic", "fault": "intrinsic stacking fault on (1 1 1)", "guest": "interstitial Co, at a charge of +1", "series": ["Interstitials at the intrinsic stacking fault on (1 1 1) in diamond-cubic Si"], "definition": "A segregation energy is that of the cell with the guest at a site, less that with it at the reference, 10.6 Å from the fault's middle. A negative one means that the fault binds the guest. The cell has a uniform background of opposite charge, and no free carriers. The record is for this charge alone, which needn't be the stable one.", "method": "r²SCAN, with plane waves and PAW, in a fixed periodic cell of 192 sites, in which the faults lie 25 Å apart and the guest 13.3 Å from its images. The learned potential PET-MAD, which knows no charge, relaxed 17 starts, in the empty spheres and bonds near the fault and far from it. r²SCAN relaxed every atom from 15 starts, among them the potential's lowest forms, shaken and without symmetry. The plane waves faded out smoothly about a cutoff of 510 eV, with Gaussian smearing of 0.01 eV, and energies are taken to zero width. The k-mesh was 2×2×1, shifted off Γ. The DFT code's search for lower electronic states ran on each final structure, and included magnetic ones. HSE06 and PBEsol repeated the main sites as single points on r²SCAN's structures, at 390 and 390 eV. The structures were scaled by 0.998 for PBEsol, which brings the pure host to that functional's own volume. There is no spin–orbit coupling, and no vibration or temperature. Neighbours are listed out to 2.88 Å, or to 1.22 times the nearest one's distance if that is more.", "known_errors": "No segregation energy has been checked against a measurement. Wider or longer cells moved ten guests' energies by 0.003 eV (3%) on average, and at most by 0.019. A search with about three times the starts, and harder shakes, changed one of 32 cases drawn at random by over 0.01 eV: an interstitial H, by 0.08. None of those guests had a lone pair.", "doubts": ["Some of these results are doubtful; see the notes after them."], "segregation_energy_on_the_lowest_site_found_in_the_fault's_own_layers_eV": {"r2SCAN": 0.006, "HSE06": 0.308, "PBEsol": -0.424}, "agreement": "The methods disagree on the sign. They span 0.732, or 298% of their mean size.", "lowest_site_near_the_fault": {"height_ang": 4.35, "segregation_energy_eV": {"r2SCAN": -0.002, "HSE06": -0.006, "PBEsol": 0.004}}, "sites": [{"height_ang": 0.0, "segregation_energy_eV": {"r2SCAN": 0.264}, "r2SCAN": {"neighbours_ang": "2 Si at 2.303, 2 Si at 2.343, 2 Si at 2.360", "bader_charge_e": -0.02, "moment_muB": 1.41, "gap_on_a_mesh_that_misses_the_band_edges_eV": 0.27}}, {"height_ang": -1.58, "segregation_energy_eV": {"r2SCAN": 0.159}, "r2SCAN": {"neighbours_ang": "2 Si at 2.219, 4 Si at 2.388", "bader_charge_e": -0.11, "moment_muB": 1.38, "gap_on_a_mesh_that_misses_the_band_edges_eV": 0.4}}, {"height_ang": -1.58, "segregation_energy_eV": {"r2SCAN": 0.587}, "r2SCAN": {"neighbours_ang": "3 Si at 2.357, 1 Si at 2.361, 2 Si at 2.532", "bader_charge_e": 0.18, "moment_muB": 1.56, "gap_on_a_mesh_that_misses_the_band_edges_eV": 0.56}}, {"height_ang": 1.59, "segregation_energy_eV": {"r2SCAN": 0.006, "HSE06": 0.308, "PBEsol": -0.424}, "r2SCAN": {"neighbours_ang": "1 Si at 2.191, 1 Si at 2.198, 4 Si at 2.504, 2 Si at 2.509", "bader_charge_e": -0.16, "moment_muB": 1.17, "gap_on_a_mesh_that_misses_the_band_edges_eV": 0.36}}, {"height_ang": 3.17, "segregation_energy_eV": {"r2SCAN": 0.375}, "r2SCAN": {"neighbours_ang": "2 Si at 2.305, 2 Si at 2.346, 2 Si at 2.362", "bader_charge_e": 0.0, "moment_muB": 1.44, "gap_on_a_mesh_that_misses_the_band_edges_eV": 0.32}}, {"height_ang": 4.35, "segregation_energy_eV": {"r2SCAN": -0.002, "HSE06": -0.006, "PBEsol": 0.004}, "r2SCAN": {"neighbours_ang": "4 Si at 2.414, 3 Si at 2.732, 3 Si at 2.738", "bader_charge_e": 0.26, "moment_muB": 1.62, "gap_on_a_mesh_that_misses_the_band_edges_eV": 0.79}}, {"height_ang": 4.73, "segregation_energy_eV": {"r2SCAN": 0.448}, "r2SCAN": {"neighbours_ang": "2 Si at 2.308, 2 Si at 2.355, 2 Si at 2.360", "bader_charge_e": 0.02, "moment_muB": 1.47, "gap_on_a_mesh_that_misses_the_band_edges_eV": 0.37}}, {"height_ang": -10.63, "role": "the reference", "stands_at_eV": 0.0, "r2SCAN": {"neighbours_ang": "4 Si at 2.414, 5 Si at 2.733, 1 Si at 2.736", "bader_charge_e": 0.27, "moment_muB": 1.61, "gap_on_a_mesh_that_misses_the_band_edges_eV": 0.72}}, {"height_ang": 11.02, "segregation_energy_eV": {"r2SCAN": 0.47}, "r2SCAN": {"neighbours_ang": "2 Si at 2.308, 2 Si at 2.357, 2 Si at 2.362", "bader_charge_e": 0.03, "moment_muB": 1.47, "gap_on_a_mesh_that_misses_the_band_edges_eV": 0.32}}, {"height_ang": -11.02, "segregation_energy_eV": {"r2SCAN": 0.475}, "r2SCAN": {"neighbours_ang": "2 Si at 2.306, 2 Si at 2.352, 2 Si at 2.367", "bader_charge_e": 0.03, "moment_muB": 1.48, "gap_on_a_mesh_that_misses_the_band_edges_eV": 0.34}}, {"height_ang": 11.41, "segregation_energy_eV": {"r2SCAN": 0.001}, "r2SCAN": {"neighbours_ang": "4 Si at 2.414, 6 Si at 2.733", "bader_charge_e": 0.27, "moment_muB": 1.61, "gap_on_a_mesh_that_misses_the_band_edges_eV": 0.72}}], "clean_fault_r2SCAN": {"energy_mJ_per_m2": 54.6, "expansion_along_the_normal_ang": 0.042, "volume_for_each_site_ang3": 20.21}, "perfect_crystal_r2SCAN": {"space_group": "Fd-3m (227)", "unstrained_cell_to_which_the_indices_refer": {"a_ang": 5.444, "b_ang": 5.444, "c_ang": 5.444, "alpha": 90.0, "beta": 90.0, "gamma": 90.0}, "bulk_modulus_at_fixed_shape_and_sites_GPa": 97, "unstrained_gap_eV": 0.77}, "structures_r2SCAN": {"about": "The atoms are those nearest the guest, in Å from it, with z along the fault's normal.", "cell_ang": [[11.55, -6.668, 0.0], [0.0, 13.336, 0.0], [0.0, 0.0, 25.189]], "at_a_height_of_1.59_ang": ["Co 0.000 0.000 0.000", "Si 0.000 -0.001 2.191", "Si -0.002 -0.001 -2.198", "Si 1.910 1.102 1.184", "Si -0.002 -2.207 1.183", "Si -1.911 1.103 1.183", "Si 1.910 1.104 -1.189", "Si -0.001 -2.209 -1.189", "Si -1.914 1.102 -1.189", "Si 1.909 3.331 1.974", "Si 3.840 -0.013 1.974", "Si 1.929 -3.320 1.974", "Si -3.841 -0.013 1.974", "Si -1.911 3.332 1.974", "Si -1.932 -3.321 1.974", "Si 3.838 -0.010 -1.984", "Si 1.912 3.330 -1.984", "Si -1.913 3.329 -1.985", "Si -1.929 -3.322 -1.985", "Si 1.927 -3.323 -1.984", "Si -3.843 -0.010 -1.985"], "at_the_reference": ["Co 0.000 0.000 0.000", "Si -0.001 0.000 -2.413", "Si -1.971 -1.138 0.807", "Si -0.001 2.275 0.807", "Si 1.970 -1.138 0.807", "Si -0.001 2.231 -1.575", "Si 1.932 -1.116 -1.575", "Si -1.933 -1.116 -1.575", "Si 1.930 1.115 1.583", "Si -0.001 -2.231 1.583", "Si -1.932 1.115 1.583"]}, "notes_on_the_results": {"doubts": ["In PBEsol the DFT code warned of changed_orbitals."]}, "run_times": ["r²SCAN relaxation of the perfect crystal, in the DFT code (2 atoms): 6 s on 8 vCPUs (AMD EPYC).", "r²SCAN relaxation of a fault, with single points of it and of the perfect crystal, in the DFT code (16 atoms): 24 s on 16 vCPUs (AMD EPYC).", "a search of a guest's sites and forms on the learned potential PET-MAD (192 atoms): 175 s on 16 vCPUs (AMD EPYC).", "r²SCAN runs of the wide cell without a guest, in the DFT code, 2 runs (192 atoms): 34 to 36 s each on 16 vCPUs (AMD EPYC, Intel Xeon).", "r²SCAN relaxation and single point of a guest at one site, in the DFT code, 15 runs (193 atoms): 442 to 3,831 s each on 16 vCPUs (AMD EPYC, Intel Xeon).", "HSE06 single points on r²SCAN's structures, in the DFT code (193 atoms): 85 s on one H100.", "PBEsol search for the perfect crystal's volume, in the DFT code (2 atoms): 4 s on 8 vCPUs (AMD EPYC).", "PBEsol single points on r²SCAN's structures, in the DFT code, 3 runs (193 atoms): 140 to 331 s each on 16 vCPUs (AMD EPYC, Intel Xeon)."]}